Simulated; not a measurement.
{"material": "Im-3m Ta(110) on Pnma GeS(100)", "family": "metals on semiconductors and insulators", "design": {"substrate": "GeS", "film": "Ta", "fit": 1}, "method": "One abrupt interface between two stoichiometric slabs in vacuum, at 0 K, with the film strained to the substrate. Each crystal was relaxed beforehand in r²SCAN+rVV10 in VASP. The learned potential PET-MAD ranked its faces and endings, and with D3 chose the arrangement, and but for a ferromagnet set the film's thinning and inner displacements and each slab's far face, which DFT holds as they are. r²SCAN+rVV10 in our DFT code (PAW, 480 eV, dipole correction) relaxed up to 6 Å on each side of the interface, and the same atoms of each slab alone, for up to three pairs of endings. The values are those of the pair with the highest work of separation less what its two cuts cost in the potential. Band edges are those of the unstrained bulk crystals in HSE06, plus any spin–orbit shift from r²SCAN in VASP, lined up by the atoms' potentials in each slab's middle, and followed to the interface along any field there.", "check_against_measurements": {"summary": "The barriers were compared with published measurements on 249 pairs, whatever face was measured and with a pair's two barriers related by its measured gap, and were 0.45 eV off for electrons and 0.53 for holes (root mean square), with the largest misses on wide gaps. Their differences between two substrates under one metal beat predicting none, though for electrons only narrowly without the gaps of over 5 eV, but those between two metals on one substrate didn't: they were 0.44 eV off against 0.38, though 70% of those measured at 0.2 eV or more had the right sign. The works were compared with those of 62 pairs, mostly from liquid drops on ceramics or glass and then raised by 28% (the median by which the solid metals' calculated surface energies exceed their liquids' measured surface tensions), and were 0.76 J/m² too high on average, most of all on nitrides, SiC and diamond, and their differences were worse than predicting none (1.04 against 0.54 J/m²). The dipole is unchecked. Where two metals' barriers were calculated to differ by 0.65 eV or more, the measured difference was typically a third of that, so a ranking of metals is the calculation's, and may not hold in real contacts. The 25 electron barriers that were calculated at 0.6 eV or less, with 1.5 eV or more for holes, were 0.5 eV too low on average. About a fifth of the library was added after this comparison: most of its magnets, ordered alloys and semimetals, every crystal of over 24 atoms, and those with Pr, Nd or a noble gas. Eleven electron barriers with those metals, seven of them Cr's, were then 0.77 eV off, or 0.43 without Cr on BN, which was 2.2 eV too low. Three more were stopped unfinished.", "properties": {"electron barrier": {"bar": "missed, with an error in a change of substrate of 0.63 eV, against a bar of 0.40 and 1.31 for predicting no change", "least_change_taken_as_resolved": "0.65 eV"}, "hole barrier": {"bar": "missed, with an error in a change of substrate of 0.80 eV, against a bar of 0.40 and 1.71 for predicting no change", "least_change_taken_as_resolved": "0.8 eV"}}, "failed": {"a barrier's change between two metals on one substrate": "an error of 0.44 eV, against a bar of 0.40 and 0.38 for predicting no change", "work of separation": "an error in a change of 1.04 J/m², against a bar of 0.45 and 0.54 for predicting no change"}}, "known_limit": "Against measurements of liquid metals on crystals with a gap, this method's works of separation did worse than predicting no change. They are those of ideal, clean faces, and can be many times the measured ones, above all on diamond, SiC and nitrides.", "warnings": ["Nothing tests whether the two crystals would react, or whether this interface could be grown. Other faces, endings or oxygen contents can give very different values."], "caution": "Some of these results are doubtful; see the notes after them.", "substrate": {"formula": "GeS", "space_group": "Pnma", "lattice_lengths_A": [10.519, 3.602, 4.409], "face": "(100)", "cells_in_the_ending": 1, "outer_planes_before_relaxing": "GeS, GeS at 2.5 Å", "hse06_gap_eV": 1.69, "spin_orbit_coupling_included": true, "bare_ionisation_energy_eV": 5.16, "bare_electron_affinity_eV": 3.47}, "film": {"formula": "Ta", "space_group": "Im-3m", "lattice_lengths_A": [3.294, 3.294, 3.294], "face": "(110)", "cells_in_the_ending": 1, "outer_planes_before_relaxing": "Ta, Ta at 2.3 Å", "bare_work_function_eV": 4.89}, "fit": "4 cells of Ta(110) on 2 of GeS(100), with [1-1-1] along [011], in 31.8 Å² and 60 atoms; the film is strained by +4.4% and −0.9% in the plane and −2.0% along its normal", "values": {"electron_barrier_eV": 1.61, "hole_barrier_eV": 0.08, "work_of_separation_J_per_m2": 3.23, "shortest_distance_across_A": 2.4, "interface_dipole_eV": -0.19}, "standard_errors": {"electron_barrier_eV": 0.2, "hole_barrier_eV": 0.2}, "definitions": {"electron_barrier_eV": "The substrate's conduction edge less the Fermi level.", "hole_barrier_eV": "The Fermi level less the substrate's valence edge.", "work_of_separation_J_per_m2": "The energy to part the interface into two relaxed slabs, with the film still strained.", "shortest_distance_across_A": "The shortest distance between an atom of the substrate and one of the film.", "interface_dipole_eV": "How far joining raises the film's levels against the substrate's, from where a common vacuum level puts them.", "standard_errors": "Rough allowances for tied endings, a field in a slab or charge in r²SCAN's bands. They aren't statistical, and leave out the method's own error."}, "search": ["the learned potential PET-MAD, with D3's dispersion, relaxed 32 placings, and has a work of separation of 3.45 J/m² for this one", "GeS ends, before relaxing and in one cell of its face, in GeS, GeS at 2.5 Å"], "other_endings": [], "bonding": "shortest distance across 2.40 Å (Ta–S, the film's atom first); contacts within 1.17 times their covalent radii and 0.7 Å of both atoms' shortest: Ta–S 25.2 per nm² at 2.40–2.86 Å, Ta–Ge 18.9 per nm² at 2.67–3.11 Å", "structure": {"cell_A": [[3.602, 4.409, 0.0], [-3.602, 4.409, 0.0], [0.0, 0.0, 50.4]], "symbols": "Ge S S Ge Ge S S Ge Ge S S Ge Ge S S Ge Ge S S Ge Ge S S Ge Ge S S Ge Ge S S Ge Ge S S Ge Ge S S Ge Ta Ta Ta Ta Ta Ta Ta Ta Ta Ta Ta Ta Ta Ta Ta Ta Ta Ta Ta Ta", "substrate_atoms": 40, "positions_from_the_learned_potential_A": [[-0.9, 7.06, 7.61], [0.9, 4.25, 7.92], [-0.9, 6.47, 9.95], [-2.7, 4.87, 10.25], [2.7, 3.83, 12.97], [0.9, 2.24, 13.27], [-0.9, 4.44, 15.34], [0.9, 1.63, 15.63], [-0.9, 7.19, 18.23], [0.9, 4.38, 18.53], [-0.9, 6.58, 20.6], [-2.7, 4.99, 20.89], [2.7, 3.83, 23.49], [0.9, 2.24, 23.78], [-0.9, 4.44, 25.85], [0.9, 1.63, 26.15], [-0.95, 7.51, 28.79], [0.93, 4.67, 28.95], [-3.25, 4.55, 32.15], [-1.61, 6.78, 31.55], [-0.9, 2.65, 7.61], [-2.7, 4.25, 7.92], [-0.9, 2.06, 9.95], [0.9, 4.87, 10.25], [-0.9, 3.83, 12.97], [0.9, 6.64, 13.27], [2.7, 4.44, 15.34], [0.9, 6.03, 15.63], [-0.9, 2.78, 18.23], [-2.7, 4.38, 18.53], [-0.9, 2.17, 20.6], [0.9, 4.99, 20.89], [-0.9, 3.83, 23.49], [0.9, 6.64, 23.78], [2.7, 4.44, 25.85], [0.9, 6.03, 26.15], [-0.88, 3.14, 29.1], [-2.73, 4.56, 28.99], [1.2, 5.88, 32.12], [-0.37, 3.53, 31.64], [0.73, 7.37, 42.79], [1.17, 5.72, 40.64], [0.72, 7.37, 38.32], [1.18, 5.69, 36.07], [0.72, 7.38, 33.9], [-1.07, 5.17, 42.79], [-0.63, 3.51, 40.64], [-1.08, 5.17, 38.32], [-0.64, 3.52, 36.02], [-1.06, 5.17, 33.61], [1.63, 4.07, 42.79], [-1.53, 6.82, 40.64], [1.62, 4.06, 38.32], [-1.53, 6.81, 36.02], [1.64, 4.04, 33.68], [-0.17, 1.86, 42.79], [-3.33, 4.62, 40.64], [-0.18, 1.86, 38.32], [-3.35, 4.65, 36.07], [-0.2, 1.86, 33.74]], "relaxed_positions_A": [[-0.9, 7.06, 7.61], [0.9, 4.25, 7.92], [-0.9, 6.47, 9.95], [-2.7, 4.87, 10.25], [2.7, 3.83, 12.97], [0.9, 2.24, 13.27], [-0.9, 4.44, 15.34], [0.9, 1.63, 15.63], [-0.9, 7.19, 18.23], [0.9, 4.38, 18.53], [-0.9, 6.58, 20.6], [-2.7, 4.99, 20.89], [2.7, 3.83, 23.49], [0.9, 2.24, 23.78], [-0.9, 4.44, 25.85], [0.9, 1.63, 26.15], [-0.98, 7.49, 28.86], [0.9, 4.65, 28.9], [-3.29, 4.55, 32.22], [-1.65, 6.77, 31.67], [-0.9, 2.65, 7.61], [-2.7, 4.25, 7.92], [-0.9, 2.06, 9.95], [0.9, 4.87, 10.25], [-0.9, 3.83, 12.97], [0.9, 6.64, 13.27], [2.7, 4.44, 15.34], [0.9, 6.03, 15.63], [-0.9, 2.78, 18.23], [-2.7, 4.38, 18.53], [-0.9, 2.17, 20.6], [0.9, 4.99, 20.89], [-0.9, 3.83, 23.49], [0.9, 6.64, 23.78], [2.7, 4.44, 25.85], [0.9, 6.03, 26.15], [-0.93, 3.18, 29.21], [-2.77, 4.58, 28.98], [1.14, 5.8, 32.19], [-0.46, 3.48, 31.76], [0.76, 7.36, 42.87], [1.2, 5.71, 40.72], [0.74, 7.36, 38.4], [1.19, 5.68, 36.16], [0.73, 7.36, 33.97], [-1.04, 5.16, 42.87], [-0.6, 3.5, 40.72], [-1.06, 5.16, 38.4], [-0.63, 3.51, 36.11], [-1.07, 5.16, 33.75], [1.66, 4.06, 42.87], [-1.5, 6.81, 40.72], [1.65, 4.05, 38.4], [-1.51, 6.8, 36.1], [1.65, 4.04, 33.82], [-0.14, 1.85, 42.87], [-3.3, 4.61, 40.72], [-0.16, 1.85, 38.4], [-3.32, 4.62, 36.16], [-0.19, 1.86, 33.87]], "largest_force_eV_per_A": 0.05}, "notes_on_the_results": {"warnings": ["The Fermi level has reached r²SCAN's own valence band, whose carriers hold it back, so the barriers are less sure. The edges are read just behind the relaxed atoms.", "The interface has rearranged, moving an atom of S in GeS by 4.3 Å. The work includes that, and another search could end elsewhere."]}, "run_times": ["structure search with the learned potential PET-MAD and D3 (60 atoms): 129 s on 16 vCPUs (Intel Xeon).", "r²SCAN+rVV10 potentials and edges of a bulk crystal in our DFT code (8 atoms): 6 s on 16 vCPUs (Intel Xeon).", "HSE06 band edges of a bulk crystal in our DFT code (8 atoms): 6 s on 16 vCPUs (AMD EPYC).", "r²SCAN+rVV10 relaxation of a slab in our DFT code, 3 runs (20 to 60 atoms): 35 to 157 s each on 16 vCPUs (AMD EPYC).", "r²SCAN+rVV10 single point of a slab in our DFT code, 3 runs (20 to 60 atoms): 14 to 209 s each on 16 vCPUs (AMD EPYC, Intel Xeon)."]}